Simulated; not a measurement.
{"series": "On the (111) face of a bixbyite oxide, GaCl₃ converts the oxide: a metal atom leaves with Cl ligands, and the rest of the reagent stays", "what_changes": "the compound", "about": "These values are gathered from the members' own records, and the series may have further members that aren't given here. A pair of members is compared in the methods that have both. The methods disagree on it if two put it in opposite orders, each by more than any stated margin, and it's otherwise too close to tell if one is within that margin. Signs are counted likewise. A percentage is null where the mean size is within the margin. Agreement between methods doesn't show that they're right.", "quantities": [{"quantity": "the energy of the conversion, in eV", "methods_and_checks": ["A model of a step in thermal atomic layer etching. Materials and reagents are varied systematically, so this pair needn't be a known or workable etch. Each value is the energy of its equation's right side less the left, so a large positive one is a very unfavourable step. What isn't in square brackets is a gas. Each gas is the one written molecule, though some would condense or form dimers, as those of Al and Ga do strongly. A conversion counts from the free reagent and the bare surface, so it includes the binding of all that stays. The merely adsorbed reagent may lie far lower, so a negative value doesn't show that the oxide is etched. Plane-wave PAW DFT, with no zero-point terms. Learned potentials proposed the structures, r²SCAN+rVV10 converged them, and any other method is a single point on those. RPBE has no dispersion term, so can put a state that dispersion binds, as it does a large adsorbed molecule, far too high. This sort of step hasn't been checked against measurements on surfaces. With two or more ligands on the atom, one search alone can miss a far lower form. "], "members": [{"member": "In₂O₃", "note": "[surface] + GaCl₃ → [converted surface] + InCl₃.", "r²SCAN+rVV10": 0.28, "HSE06-D3(BJ)": 0.27, "rev-vdW-DF2": 0.15, "RPBE": 0.04, "ωB97M-V": 0.24}, {"member": "Y₂O₃", "note": "[surface] + GaCl₃ → [converted surface] + YCl₃.", "r²SCAN+rVV10": 1.66, "HSE06-D3(BJ)": 1.84, "rev-vdW-DF2": 1.75, "RPBE": 1.49, "ωB97M-V": 1.71}], "agreement": {"margin": 0.03, "all methods but RPBE": {"on_each_member's_sign": {"agree": 2, "disagree": 0}, "on_each_pair's_order": {"agree": 1, "disagree": 0}}, "all methods": {"on_each_member's_sign": {"agree": 2, "disagree": 0}, "on_each_pair's_order": {"agree": 1, "disagree": 0}}, "HSE06-D3(BJ) against r²SCAN+rVV10": {"on_each_member's_sign": {"agree": 2, "disagree": 0}, "on_each_pair's_order": {"agree": 1, "disagree": 0}, "mean_difference": 0.085, "mean_absolute_difference_as_percent_of_the_mean_size": 9.8, "mean_absolute_difference_in_changes_between_members_as_percent_of_their_mean_size": 13.8}, "rev-vdW-DF2 against r²SCAN+rVV10": {"on_each_member's_sign": {"agree": 2, "disagree": 0}, "on_each_pair's_order": {"agree": 1, "disagree": 0}, "mean_difference": -0.02, "mean_absolute_difference_as_percent_of_the_mean_size": 11.3, "mean_absolute_difference_in_changes_between_members_as_percent_of_their_mean_size": 15.9}, "ωB97M-V against r²SCAN+rVV10": {"on_each_member's_sign": {"agree": 2, "disagree": 0}, "on_each_pair's_order": {"agree": 1, "disagree": 0}, "mean_difference": 0.005, "mean_absolute_difference_as_percent_of_the_mean_size": 4.6, "mean_absolute_difference_in_changes_between_members_as_percent_of_their_mean_size": 6.5}, "RPBE against r²SCAN+rVV10": {"on_each_member's_sign": {"agree": 2, "disagree": 0}, "on_each_pair's_order": {"agree": 1, "disagree": 0}, "mean_difference": -0.205, "mean_absolute_difference_as_percent_of_the_mean_size": 21.1, "mean_absolute_difference_in_changes_between_members_as_percent_of_their_mean_size": 5.1}}}]}